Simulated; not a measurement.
{"formula": "Y3Pd8Au", "space_group": "R3m", "property": "Bader charges", "method": {"name": "r²SCAN, with Bader's analysis of the density", "program": "our DFT code", "known_error": "In our tests on over 100 crystals, our DFT code's and VASP's mean charges of an element differed by 0.01 e in the median, and by about 0.3 e at most, in perchlorates, where our DFT code's match a calculation with all the electrons."}, "notes": ["Sites are numbered by element in the order of the structure's list, and are given only where an element's atoms differ by 0.05 e or more.", "A Bader charge is not an oxidation state: in a salt it's usually smaller, and in an alloy it also counts how the atoms share the space.", "Our own script averages the atoms' charges, and gives any maximum of the density on a bond between two like atoms of a non-metal or metalloid to those atoms.", "Electrons between the atoms, as in an electride, count as an atom's unless the density has a maximum there.", "The values leave out spin–orbit coupling."], "structure": {"cell": {"a": 5.343, "c": 26.432}, "sites": [["Y", "3a", 0, 0, 0], ["Y", "3a", 0, 0, 0.1322], ["Y", "3a", 0, 0, 0.5239], ["Pd", "3a", 0, 0, 0.3221], ["Pd", "3a", 0, 0, 0.8219], ["Pd", "9b", 0.1664, 0.8336, 0.4063], ["Pd", "9b", 0.1684, 0.8316, 0.9044], ["Au", "3a", 0, 0, 0.6405]], "relaxed_in": "r²SCAN", "starting_structure": "a guess, made by putting other elements into a known structure and scaling its cell"}, "values": {"mean_charges_e": {"Y": 1.77, "Pd": -0.59, "Au": -0.62}, "charges_of_unlike_sites_e": {"Y1": 1.81, "Y2": 1.75, "Y3": 1.74, "Pd1": -0.42, "Pd2": -0.72, "Pd3": -0.6, "Pd4": -0.58}, "mean_basin_volumes_Å3": {"Y": 15.1, "Pd": 18.7, "Au": 22.9}}, "ground_state": {"method": "r²SCAN", "program": "our DFT code", "energy_above_hull_meV_per_atom": 137, "magnetic_order": "none"}, "run_times": {"this_property": ["Our DFT code, r²SCAN single point with Bader charges (12 atoms, 500 k-points): 93 s on 4 vCPUs (Intel Xeon)."]}}